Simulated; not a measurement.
{"formula": "SrBi7Ti6O24", "space_group": "P1", "property": "Bader charges", "method": {"name": "r²SCAN, with Bader's analysis of the density", "program": "our DFT code", "known_error": "In our tests on over 100 crystals, our DFT code's and VASP's mean charges of an element differed by 0.01 e in the median, and by about 0.3 e at most, in perchlorates, where our DFT code's match a calculation with all the electrons."}, "notes": ["Sites are numbered by element in the order of the structure's list, and are given only where an element's atoms differ by 0.05 e or more.", "A Bader charge is not an oxidation state: in a salt it's usually smaller, and in an alloy it also counts how the atoms share the space.", "Our own script averages the atoms' charges, and gives any maximum of the density on a bond between two like atoms of a non-metal or metalloid to those atoms.", "The values leave out spin–orbit coupling.", "The remaining notes are on the crystal's structure and ground state.", "r²SCAN can choose the wrong magnetic order, or give one to a crystal that really has none."], "caution": "The crystal's structure or ground state is in some doubt; see the notes after the results.", "values": {"mean_charges_e": {"Sr": 1.64, "Bi": 2.01, "Ti": 2.31, "O": -1.23}, "charges_of_unlike_sites_e": {"Bi1": 1.98, "Bi2": 1.98, "Bi3": 2.13, "Bi4": 1.99, "Bi5": 2.0, "Bi6": 2.0, "Bi7": 2.02, "O1": -1.17, "O2": -1.21, "O3": -1.23, "O4": -1.24, "O5": -1.23, "O6": -1.28, "O7": -1.23, "O8": -1.27, "O9": -1.23, "O10": -1.23, "O11": -1.28, "O12": -1.17, "O13": -1.26, "O14": -1.19, "O15": -1.19, "O16": -1.28, "O17": -1.2, "O18": -1.23, "O19": -1.23, "O20": -1.25, "O21": -1.28, "O22": -1.27, "O23": -1.19, "O24": -1.26}, "mean_basin_volumes_Å3": {"Sr": 15.4, "Bi": 17.7, "Ti": 7.1, "O": 12.8}}, "structure": {"cell": {"a": 5.39, "b": 5.405, "c": 17.007, "alpha": 81.05, "beta": 89.74, "gamma": 89.83}, "sites": [["Sr", "1a", -0.001, -0.0035, 0.0032], ["Bi", "1a", 0.0168, 0.9006, 0.3026], ["Bi", "1a", 0.4796, 0.3955, 0.3038], ["Bi", "1a", 0.4875, 0.6748, 0.7391], ["Bi", "1a", 0.5196, 0.5077, 0.0253], ["Bi", "1a", 0.5152, 0.8249, 0.4554], ["Bi", "1a", 0.9727, 0.3275, 0.4565], ["Bi", "1a", 0.9943, 0.1473, 0.749], ["Ti", "1a", 0.0027, 0.4221, 0.1369], ["Ti", "1a", 0.4814, 0.1836, 0.6199], ["Ti", "1a", 0.4864, 0.0587, 0.8759], ["Ti", "1a", 0.4872, 0.9343, 0.1377], ["Ti", "1a", 0.9973, 0.5543, 0.8775], ["Ti", "1a", 0.9922, 0.674, 0.6191], ["O", "1a", 0.0306, 0.3614, 0.2409], ["O", "1a", 0.0749, 0.565, 0.7516], ["O", "1a", 0.182, 0.3613, 0.621], ["O", "1a", 0.1826, 0.84, 0.8743], ["O", "1a", 0.2376, 0.5929, 0.3784], ["O", "1a", 0.2425, 0.6866, 0.1062], ["O", "1a", 0.2532, 0.0932, 0.3781], ["O", "1a", 0.2424, 0.19, 0.1044], ["O", "1a", 0.275, 0.321, 0.8866], ["O", "1a", 0.2849, 0.8639, 0.6246], ["O", "1a", 0.4186, 0.0794, 0.7506], ["O", "1a", 0.455, 0.8798, 0.2415], ["O", "1a", 0.5316, 0.9429, 0.9823], ["O", "1a", 0.5612, 0.2271, 0.517], ["O", "1a", 0.6987, 0.758, 0.844], ["O", "1a", 0.7302, 0.6727, 0.1168], ["O", "1a", 0.7006, 0.4275, 0.6582], ["O", "1a", 0.7358, 0.5893, 0.3782], ["O", "1a", 0.7517, 0.0905, 0.378], ["O", "1a", 0.7609, 0.9142, 0.6555], ["O", "1a", 0.7382, 0.1868, 0.1136], ["O", "1a", 0.7802, 0.2537, 0.8572], ["O", "1a", 0.9266, 0.7213, 0.5154], ["O", "1a", 0.9325, 0.5067, 0.9848]], "relaxed_in": "r²SCAN", "starting_structure": "a guess, made by putting other elements into another crystal's structure, and relaxing or resizing it with learned potentials"}, "ground_state": {"method": "r²SCAN", "program": "our DFT code", "energy_above_hull_meV_per_atom": 18, "magnetic_order": "ferromagnetic", "kind_of_order_is_decided_in_this_method": false}, "notes_on_the_results": {"notes": ["The remaining notes are on the crystal's structure and ground state.", "The magnetic order is undecided, since the lowest states are too close to rank with confidence.", "The gap depends on the order: in r²SCAN and on the same k-points, another state, with opposed spins and no net moment, has a gap that is 0.22 eV wider.", "The ground state's band edges weren't searched for again with spin–orbit coupling, so its gap with that may be too wide.", "In r²SCAN, a gap as narrow as this crystal's is often half the real one, or less."]}, "run_times": {"this_property": ["Our DFT code, r²SCAN single point with Bader charges (38 atoms, 96 k-points, spin-polarised): 2.8 min on 16 vCPUs (AMD EPYC)."]}}